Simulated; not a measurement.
{"formula": "Fr2TlF3", "space_group": "Cmcm", "property": "phonon spectrum", "method": {"name": "harmonic phonons by finite displacements in r²SCAN", "program": "The DFT code for the forces and phonopy 4.13 for the interpolation, with our own scripts for the force constants and sums", "known_error": "In our tests of r²SCAN on insulators without moments, the highest optical frequency at Γ, without any longitudinal shift, was typically 1.3% from the measured one (91 crystals) and the entropy at 298 K 1.2% (62), with nine in ten within about 6 and 4%, but one soft polar mode was 30% too low."}, "notes": ["The force constants are from frozen waves at 6 distinct wavevectors, on a superlattice that is at least 12 Å across.", "The LO–TO splitting is from Born charges and ε∞ found by perturbation theory with r²SCAN.", "The optical frequencies at Γ are without the shift of the longitudinal modes.", "The sums over the modes are given whether or not the crystal survives to each temperature, and leave out anharmonicity and thermal expansion.", "An instability between the calculated wavevectors could be missed, as could a weak one to a uniform strain.", "The Debye temperature is that of a Debye spectrum with the same mean frequency, and can lie far from the usual one, which rests on the sound waves.", "The dispersion's lines are in the reciprocal axes of the conventional cell, and run from Γ up to the wave that doubles the primitive cell. A point with * is interpolated, which is least sure for the lowest branches, and can make a real mode imaginary. At ζ = 0 the longitudinal modes have their shift for that direction.", "Wavevectors q are in the reciprocal axes of the conventional cell.", "The vibrations are calculated without spin–orbit coupling, which can shift them with such heavy atoms.", "The remaining notes are on the crystal's structure and ground state.", "Nearly all the compounds of Fr from which the hull is built are copies of like elements' compounds, so a missing competing phase is likelier than usual.", "Without spin–orbit coupling, the gap in r²SCAN of a halide of Tl or Pb is typically about 10% too narrow.", "With spin–orbit coupling a gap in r²SCAN is usually too narrow, so it needn't be nearer the real one than the gap without."], "values": {"has_imaginary_modes": false, "highest_frequency_cm-1": 354, "optical_frequencies_at_gamma_cm-1": [28, 34, 36, 37, 41, 44, 44, 50, 52, 56, 58, 60, 60, 62, 78, 92, 95, 95, 103, 105, 106, 112, 112, 117, 117, 120, 121, 148, 150, 191, 205, 246, 295], "highest_longitudinal_frequency_at_gamma_cm-1": 352, "frequencies_at_zone_boundary_cm-1": {"q = (1, 0, 0)": [17, 19, 25, 27, 29, 39, 41, 43, 43, 45, 48, 51, 52, 55, 57, 59, 60, 78, 97, 98, 99, 99, 101, 101, 114, 116, 121, 121, 124, 129, 156, 187, 209, 246, 248, 296], "q = (1/2, 1/2, 0)": [22, 28, 30, 31, 34, 34, 41, 41, 44, 46, 47, 47, 57, 58, 61, 65, 70, 75, 92, 95, 98, 104, 108, 109, 114, 117, 121, 143, 156, 162, 171, 189, 204, 204, 257, 353], "q = (0, 0, 1/2)": [23, 23, 27, 27, 33, 33, 42, 42, 48, 48, 48, 48, 58, 58, 67, 67, 81, 81, 101, 101, 112, 112, 114, 114, 120, 120, 125, 125, 149, 149, 160, 160, 201, 201, 307, 307], "q = (1, 0, 1/2)": [28, 28, 29, 29, 36, 36, 38, 38, 51, 51, 51, 51, 52, 52, 62, 62, 81, 81, 100, 100, 116, 116, 116, 116, 122, 122, 127, 127, 141, 141, 184, 184, 194, 194, 308, 308], "q = (1/2, 1/2, 1/2)": [28, 28, 34, 34, 36, 36, 37, 37, 39, 39, 42, 42, 63, 63, 71, 71, 82, 82, 106, 106, 111, 111, 122, 122, 125, 125, 128, 128, 172, 172, 189, 189, 209, 209, 281, 281]}, "dispersion_cm-1": {"(ζ, 0, 0)": {"ζ = 0": [0, 0, 0, 28, 34, 36, 37, 41, 44, 44, 50, 51, 56, 58, 60, 60, 62, 78, 92, 95, 95, 103, 105, 111, 112, 117, 117, 120, 121, 148, 150, 191, 205, 244, 245, 295], "ζ = 1/2*": [10, 11, 25, 27, 31, 33, 40, 41, 42, 43, 51, 53, 54, 57, 58, 60, 61, 78, 94, 96, 96, 102, 103, 107, 113, 116, 118, 119, 121, 139, 160, 186, 207, 246, 246, 295], "ζ = 1": [17, 19, 25, 27, 29, 39, 41, 43, 43, 45, 48, 51, 52, 55, 57, 59, 60, 78, 97, 98, 99, 99, 101, 101, 114, 116, 121, 121, 124, 129, 156, 187, 209, 246, 248, 296]}, "(0, ζ, 0)": {"ζ = 0": [0, 0, 0, 28, 34, 36, 37, 41, 44, 44, 50, 52, 56, 58, 60, 60, 62, 78, 92, 95, 95, 103, 105, 106, 112, 117, 117, 120, 121, 139, 148, 170, 193, 205, 245, 352], "ζ = 1/2*": [22, 26, 30, 33, 34, 35, 39, 41, 43, 47, 48, 50, 53, 60, 61, 64, 70, 75, 92, 95, 98, 104, 108, 109, 118, 120, 121, 143, 152, 164, 166, 194, 197, 209, 257, 353], "ζ = 1": [17, 19, 25, 27, 29, 39, 41, 43, 43, 45, 48, 51, 52, 55, 57, 59, 60, 78, 97, 98, 99, 99, 101, 101, 114, 116, 121, 121, 124, 129, 156, 187, 209, 246, 248, 296]}, "(0, 0, ζ)": {"ζ = 0": [0, 0, 0, 28, 34, 36, 37, 41, 44, 44, 50, 51, 56, 58, 60, 62, 63, 78, 92, 95, 103, 105, 106, 112, 112, 117, 117, 120, 121, 137, 148, 150, 191, 205, 295, 304], "ζ = 1/4*": [13, 14, 25, 33, 33, 34, 40, 40, 41, 43, 52, 54, 56, 58, 63, 65, 77, 78, 97, 99, 101, 107, 113, 115, 116, 119, 122, 123, 141, 145, 145, 153, 194, 205, 300, 306], "ζ = 1/2": [23, 23, 27, 27, 33, 33, 42, 42, 48, 48, 48, 48, 58, 58, 67, 67, 81, 81, 101, 101, 112, 112, 114, 114, 120, 120, 125, 125, 149, 149, 160, 160, 201, 201, 307, 307]}}, "density_of_states": {"bin_width_cm-1": 20, "percent_of_modes": [1, 19, 18, 10, 5, 16, 8, 5, 4, 4, 4, 0, 1, 1, 1, 2, 1, 0]}, "mean_frequency_cm-1": 101, "mean_frequency_by_element_cm-1": {"Fr": 46, "Tl": 62, "F": 150}, "debye_temperature_of_the_mean_frequency_K": 193, "widest_gap_cm-1": 8, "branch_groups": [{"branches": 18, "range_cm-1": [0, 83], "kinetic_energy_percent": {"Fr": 65, "Tl": 28}}, {"branches": 18, "range_cm-1": [91, 354], "kinetic_energy_percent": {"F": 93}}], "zero_point_energy_meV_per_atom": 18.7, "vibrational_free_energy_meV_per_atom": {"50 K": 16, "100 K": 7, "200 K": -27, "298 K": -73, "600 K": -257, "1000 K": -560}, "vibrational_entropy_J_per_K_mol_atoms": {"50 K": 12.1, "100 K": 24.3, "200 K": 39.7, "298 K": 49.2, "600 K": 66.4, "1000 K": 79.1}, "isochoric_heat_capacity_J_per_K_mol_atoms": {"50 K": 14.5, "100 K": 20.4, "200 K": 23.5, "298 K": 24.3, "600 K": 24.8, "1000 K": 24.9}, "isochoric_specific_heat_at_298_K_J_per_g_K": 0.206, "mean_on_site_force_constant_N_per_m": {"Fr": 33, "Tl": 67, "F": 30}, "rms_displacement_along_one_axis_at_298_K_Å": {"Fr": 0.155, "Tl": 0.151, "F": 0.189}, "rms_displacement_along_one_axis_at_0_K_Å": {"Fr": 0.044, "Tl": 0.043, "F": 0.085}, "rms_displacement_by_axis_at_298_K_Å": {"Fr": {"a": 0.151, "b": 0.155, "c": 0.16}, "Tl": {"a": 0.154, "b": 0.139, "c": 0.16}, "F": {"a": 0.181, "b": 0.194, "c": 0.19}}}, "structure": {"cell": {"a": 16.421, "b": 6.239, "c": 6.284}, "sites": [["Fr", "8g", 0.155, 0.2274, 0.25], ["Tl", "4c", 0, 0.7106, 0.25], ["F", "4a", 0, 0, 0], ["F", "8g", 0.1613, 0.7377, 0.25]], "relaxed_in": "r²SCAN", "starting_structure": "a guess, made by putting other elements into another crystal's structure, with its cell estimated from like compounds, by learned potentials and a fit to DFT's volumes"}, "ground_state": {"method": "r²SCAN", "program": "dft", "energy_above_hull_meV_per_atom": 0, "magnetic_order": "none"}, "notes_on_the_results": {"notes": ["The zone's boundary is listed only where a wave doubles the cell. The softest mode there has 54% of its kinetic energy on Tl and 40% on Fr, and moves the atoms mostly along c. Tl moves furthest.", "The remaining notes are on the crystal's structure and ground state.", "The crystal's relaxation began in space group Cmc2_1 with 12 atoms in the primitive cell, and ended within 0.03 Å of the higher symmetry of space group Cmcm."]}, "run_times": {"this_property": ["r²SCAN single point (12 atoms, 96 k-points): 20 s on 4 vCPUs (AMD EPYC).", "r²SCAN single point, 54 runs: from 14 s (12 atoms, 96 k-points) to 49 s (24 atoms, 48 k-points) on 16 vCPUs (AMD EPYC), summing to 26 min.", "r²SCAN DFPT permittivity and Born charges with their ground state (12 atoms, 36 k-points, 192-point k-mesh for the field's response in a reduced basis): 3.6 min on 16 vCPUs (AMD EPYC).", "phonopy, phonon spectrum and thermal properties from given force constants (12 atoms): 5 s on 4 vCPUs (Intel Xeon).", "phonopy, phonon density of states from given force constants (12 atoms): 3 s on 4 vCPUs (Intel Xeon).", "phonopy, phonon dispersion from given force constants (12 atoms): 1 s on 4 vCPUs (Intel Xeon).", "Together these used 8.1 vCPU-hours."]}}